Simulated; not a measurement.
{"series": "Pairs of N on a site of O with a defect on a site of Sc in bixbyite Sc2O3, at the charge 0", "what_changes": "the partner", "about": "These values are gathered from the members' own records, and the series may have further members that aren't given here. A pair of members is compared in the methods that have both. The methods disagree on it if two put it in opposite orders, each by more than any stated margin, and it's otherwise too close to tell if one is within that margin. Signs are counted likewise. A percentage is null where the mean size is within the margin. Agreement between methods doesn't show that they're right.", "quantities": [{"quantity": "the relaxation volume, in Å³", "methods_and_checks": ["Plane-wave PAW DFT, from supercells' stresses, with each method on its own lattice. Against measurements, and as a share of their mean size, HSE06 missed the volumes of 12 dopants in Si, Ge, GaAs and diamond by 20% on average, the pressure shifts of 16 levels in Si, Ge, GaAs and InP by 19%, and the traceless dipoles of 6 defects in Si and diamond by 26%, with every clear sign right. Most of those levels' shifts are largely the band's own. No other host was checked, and so no oxide or nitride."], "members": [{"member": "Al on a site of Sc", "HSE06": -5.8, "DD-r²SCAN": -5.9, "r²SCAN": -5.9}, {"member": "Zr on a site of Sc", "HSE06": 3.5, "DD-r²SCAN": 3.6, "r²SCAN": 3.8}], "agreement": {"margin": 0.7, "all methods": {"on_each_member's_sign": {"agree": 2, "disagree": 0}, "on_each_pair's_order": {"agree": 1, "disagree": 0}}, "DD-r²SCAN against HSE06": {"on_each_member's_sign": {"agree": 2, "disagree": 0}, "on_each_pair's_order": {"agree": 1, "disagree": 0}, "mean_difference": 0.0, "mean_absolute_difference_as_percent_of_the_mean_size": 2.2, "mean_absolute_difference_in_changes_between_members_as_percent_of_their_mean_size": 2.2}, "r²SCAN against HSE06": {"on_each_member's_sign": {"agree": 2, "disagree": 0}, "on_each_pair's_order": {"agree": 1, "disagree": 0}, "mean_difference": 0.1, "mean_absolute_difference_as_percent_of_the_mean_size": 4.3, "mean_absolute_difference_in_changes_between_members_as_percent_of_their_mean_size": 4.3}}}]}